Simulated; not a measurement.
{"formula": "La2Pd6As", "space_group": "R-3m", "property": "plasma frequency and Fermi velocity", "method": {"name": "r²SCAN", "program": "The DFT code and BoltzTraP2 26.3.1", "known_error": "In our tests on 28 metals, its plasma frequencies missed the measured ones by 13% in the median and were mostly too high, most of all in the magnets Fe and FeSn, at 1.7 and 2.6 times the measured."}, "notes": ["BoltzTraP2 interpolated the bands from 366 irreducible k-points. The sums over the Fermi surface are at 300 K, without spin–orbit coupling. The plasma frequency is Drude's, unscreened. All electrons are taken to have one mean free path λ, which isn't calculated. Correlations that make electrons heavier are left out."], "caution": "The crystal's structure or ground state is in some doubt; see the notes after the results.", "structure": {"cell": {"a": 5.786, "c": 17.79}, "sites": [["La", "6c", 0, 0, 0.268], ["Pd", "18h", 0.1622, 0.8378, 0.563], ["As", "3a", 0, 0, 0]], "relaxed_in": "r²SCAN", "starting_structure": "a guess, made by putting other elements into another crystal's structure, and relaxing or resizing it with learned potentials"}, "values": {"plasma_frequency_eV": 3.44, "rms_fermi_velocity_1e5_m_per_s": 3.79, "resistivity_times_mean_free_path_1e-16_ohm_m2": 17.3, "lowest_plasma_frequency_eV": 3.13, "highest_plasma_frequency_eV": 3.98, "resistivity_times_mean_free_path_along_best_axis_1e-16_ohm_m2": 14.1, "resistivity_times_mean_free_path_along_worst_axis_1e-16_ohm_m2": 19.5}, "ground_state": {"method": "r²SCAN", "program": "dft", "energy_above_hull_meV_per_atom": 26, "magnetic_order": "none"}, "notes_on_the_results": {"notes": ["The plasma frequency is 3.13 eV in the ab plane and 3.98 along c, with a root mean square of 3.44. On their own k-mesh, these sums have 0.60 states per eV and atom at the Fermi level.", "The resistivity times λ is 19.5 × 10⁻¹⁶ Ω m² in the ab plane and 14.1 along c, with a harmonic mean of 17.3.", "The remaining notes are on the crystal's structure and ground state.", "Learned potentials relaxed some other structures of this formula and put them higher, and DFT didn't calculate them, so one may still be lower."]}, "run_times": {"this_property": ["r²SCAN single point with band energies (9 atoms, 320 k-points, bands at 55 k-points): 17 s on 4 vCPUs (AMD EPYC).", "r²SCAN single point with band energies, 4 runs (9 atoms, 320 k-points): from 9 s (bands at 165 k-points) to 24 s (bands at 320 k-points) on 16 vCPUs (AMD EPYC), summing to 65 s.", "BoltzTraP2, band interpolation and Boltzmann transport, 3 runs (9 atoms, 4 bands): from 3 s (55 irreducible k-points) to 4 s (366 irreducible k-points) on 4 vCPUs (Intel Xeon), summing to 11 s.", "Together these used 19 vCPU-minutes."]}}